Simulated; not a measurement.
{"subject": "a clean grain boundary", "material": "NiSi2 (fluorite)", "boundary": "Σ9 (111)/(-1-15)[1-10] asymmetric tilt boundary", "method": "Plane-wave PAW DFT in our DFT code, at 0 K, without vibrations or spin–orbit coupling. The cell is a periodic bicrystal of 156 atoms, with two equivalent boundaries about 14 Å apart. r²SCAN relaxed its atoms (to 0.01 eV/Å, from a shaken start in place of the program's test for saddles) and its third vector, with the other two held at r²SCAN's bulk lattice. The boundary's energy is the bicrystal's excess over the perfect crystal, on the same k-points in the plane. The work of separation is the energy to part one boundary into two faces in the same repeat, so it has no plastic work and no larger reconstruction. The faces are as the cut leaves them, and may keep part of the boundary. r²SCAN relaxed the faces on a coarser mesh, and their energy is on the bicrystal's. The values in PBEsol and RPBE are single points on r²SCAN's structures, scaled evenly to each method's own bulk volume. The bicrystal's mesh has 46 k-points, a Gaussian smearing of 0.15 eV is extrapolated to none, and the smooth cutoff's middle is 480 eV in r²SCAN, 450 eV in PBEsol and 450 eV in RPBE. The search for lower electronic states was on for these energies.", "search": "Potentials only proposed the structures. 2,001 trials, many with annealing, varied the grains' slide and the boundary's number of atoms, in repeats of up to 2 coincidence cells, at the crystal's own composition. Most ran on the learned potential NEP89, and the learned potential PET-MAD ranked the best. The first two searches, which were independent, ended on the same energy. r²SCAN relaxed 6 candidates, and this is the lowest that ended soundly, or the simplest within 0.003 J/m² plus 0.7% of it. The cut is the weakest that the potential found among 103 flat and wavy ones, with the two weakest compared in r²SCAN.", "lab_check": "Our energies of conducting compounds' boundaries have no lab check, as we found no usable measurement.", "our_tests": "These are of samples from all our crystals. Of 62 boundaries searched again, about three times as long and from other seeds, 4 fell by 3 to 5% in energy and no other by over 1%. In 30, grains 1.7 times as thick changed the energy by 1.3% on average (at most 6.5%), and the excess volume by 0.03 Å (10% of its mean). Relaxing 13 again, with no symmetry and the program's own tolerances and test for saddles, left 12 within 0.5%, while one grain of the other transformed. On six, VASP's r²SCAN was within 3% of our DFT code's in the work of separation, and in the energy within 4%, or 0.003 J/m² for a twin of 0.02.", "doubts": ["Its work of separation is an upper bound, as a larger repeat or a further search may find a weaker cut.", "Some of these results are doubtful; see the notes after them."], "geometry": {"disorientation_deg": 38.9, "lower_grain's_directions": {"x": "[1-10]", "y": "[11-2]"}, "r²SCAN_lattice_constants_A": [5.386, 5.386, 5.386], "in_series": ["the misorientation of the (114) twin, on other planes through [1-10], at 35.3° (the plane's inclination to (114))"]}, "boundary_energy_J_m2": {"r²SCAN": 0.74, "PBEsol": 0.848, "RPBE": 0.696}, "r²SCAN_form": {"about": "A bond joins unlike atoms within 2.92 Å, so any between like atoms go uncounted. An atom is disturbed if its nearest shells, of twelve or more atoms, lie, as a root mean square, over a tenth of the shortest bond from their places in either grain. A hole's radius is the distance from its middle to the nearest nucleus. Counts are for one boundary.", "excess_volume_A3_per_A2": 0.54, "repeat_in_coincidence_cells": 2, "repeat's_area_A2": 75.4, "the_boundary's_plane_is": "no mirror or glide plane", "disturbed_atoms_per_nm2": 54.4, "net_bonds_missing_per_nm2": 14.6, "bonds_cut_in_separation_per_nm2": 8.0, "shortest_distances_A": {"bicrystal": {"Ni–Ni": 2.45, "Ni–Si": 2.15, "Si–Si": 2.34}, "bulk": {"Ni–Ni": 3.81, "Ni–Si": 2.33, "Si–Si": 2.69}}, "roomiest_hole's_radius_A": {"bicrystal": 2.44, "bulk": 2.33}}, "r²SCAN_sites": {"about": "The 12 most disturbed of the boundary's unlike sites, and then the bulk's.", "columns": ["element", "height_over_the_boundary_A", "in_each_repeat", "bonds", "shortest_bond_A", "mean_bond_A", "voronoi_volume_A3", "bader_charge_e"], "rows": [["Ni", 0.1, 1, 5, 2.15, 2.31, 14.7, -0.58], ["Si", 0.26, 1, 3, 2.32, 2.33, 15.5, 0.27], ["Si", 0.26, 1, 3, 2.32, 2.33, 15.5, 0.26], ["Ni", 1.16, 1, 7, 2.29, 2.32, 12.5, -0.86], ["Si", 0.89, 1, 2, 2.32, 2.32, 17.8, 0.31], ["Si", 0.88, 1, 2, 2.32, 2.33, 17.3, 0.31], ["Ni", 1.16, 1, 7, 2.29, 2.31, 12.6, -0.85], ["Si", -1.26, 1, 4, 2.35, 2.38, 16.6, 0.3], ["Si", -1.26, 1, 4, 2.35, 2.38, 16.6, 0.3], ["Si", -1.45, 1, 3, 2.31, 2.34, 15.7, 0.34], ["Si", -1.45, 1, 3, 2.31, 2.34, 15.9, 0.34], ["Si", 1.26, 1, 3, 2.34, 2.37, 17.2, 0.31], ["Ni", "bulk", null, 8, 2.33, 2.33, 11.0, -0.98], ["Si", "bulk", null, 4, 2.33, 2.33, 14.0, 0.49]]}, "r²SCAN_other_forms": [{"repeat_in_coincidence_cells": 1, "boundary_energy_J_m2": 0.774, "excess_volume_A3_per_A2": 0.16}, {"repeat_in_coincidence_cells": 2, "boundary_energy_J_m2": 0.775, "excess_volume_A3_per_A2": 0.18}], "r²SCAN_structure": {"about": "The relaxed bicrystal, in Cartesian Å. One boundary lies at z = 14.02, and the other at about 1.", "cell": [[7.617, 0.0, 0.0], [1.904, 9.895, 0.0], [0.0, -4.062, 28.038]], "atoms": ["Si 7.60 3.37 0.26", "Si 3.82 3.37 0.26", "Ni 1.90 7.48 0.42", "Si 5.71 4.45 1.68", "Si 1.90 4.43 1.69", "Si 7.61 7.73 1.78", "Si 3.81 7.73 1.78", "Si 7.62 0.96 1.97", "Si 3.81 0.96 1.97", "Ni 7.61 3.29 2.58", "Ni 3.81 3.29 2.58", "Ni 5.71 6.58 2.63", "Ni 1.90 6.54 2.69", "Ni 5.71 -0.04 2.80", "Ni 1.91 -0.04 2.80", "Si 1.90 2.20 3.30", "Si 5.71 2.19 3.30", "Si 3.82 5.50 3.33", "Si 7.60 5.49 3.33", "Si 5.71 8.74 3.40", "Si 1.90 8.73 3.41", "Si 3.81 3.32 4.88", "Si 7.62 3.32 4.88", "Si 5.71 6.59 4.92", "Si 1.90 6.58 4.94", "Si 5.71 -0.02 5.02", "Si 1.91 -0.02 5.02", "Ni 1.91 2.23 5.67", "Ni 5.71 2.23 5.67", "Ni 3.81 5.49 5.72", "Ni 7.61 5.49 5.73", "Ni 1.90 8.77 5.80", "Ni 5.71 8.77 5.80", "Si 3.81 1.12 6.43", "Si 7.62 1.12 6.44", "Si 1.91 4.40 6.48", "Si 5.71 4.40 6.49", "Si 3.81 7.67 6.53", "Si 7.62 7.67 6.53", "Si 1.91 2.23 8.01", "Si 5.71 2.23 8.01", "Si 3.81 5.49 8.05", "Si 7.61 5.49 8.06", "Si 7.62 -1.12 8.10", "Si 3.81 -1.12 8.11", "Ni 3.81 1.13 8.74", "Ni 7.62 1.13 8.74", "Ni 1.91 4.40 8.81", "Ni 5.71 4.40 8.82", "Ni 3.81 7.66 8.86", "Ni 7.62 7.66 8.87", "Si 5.71 0.02 9.52", "Si 1.90 0.02 9.52", "Si 7.62 3.31 9.60", "Si 3.81 3.31 9.62", "Si 1.91 6.58 9.66", "Si 5.71 6.58 9.66", "Si 7.62 1.17 11.13", "Si 3.81 1.16 11.14", "Si 1.92 4.40 11.21", "Si 5.70 4.40 11.21", "Si 3.81 7.70 11.24", "Si 7.62 7.70 11.24", "Ni 5.71 0.04 11.74", "Ni 1.91 0.04 11.74", "Ni 7.62 3.35 11.85", "Ni 3.81 3.32 11.90", "Ni 5.71 6.61 11.96", "Ni 1.91 6.61 11.96", "Si 3.81 -0.96 12.57", "Si 7.62 -0.96 12.57", "Si 5.71 2.17 12.76", "Si 1.91 2.17 12.76", "Si 7.62 5.46 12.85", "Si 3.81 5.44 12.86", "Ni 7.62 2.41 14.12", "Si 5.70 6.53 14.28", "Si 1.92 6.53 14.28", "Si 7.62 -1.01 14.90", "Si 3.81 -1.01 14.91", "Ni 7.62 5.55 15.17", "Ni 3.81 5.46 15.18", "Si 1.87 1.62 15.28", "Si 5.75 1.63 15.28", "Si 3.81 3.21 15.73", "Si 7.62 3.42 16.02", "Ni 1.91 -0.56 16.16", "Ni 5.71 -0.55 16.16", "Si 1.91 5.20 16.43", "Si 5.70 5.20 16.43", "Si 3.81 7.10 16.82", "Si 7.62 7.12 16.84", "Ni 1.91 3.03 17.27", "Ni 5.71 3.04 17.27", "Si 7.62 -0.94 17.43", "Si 3.81 -0.93 17.43", "Si 1.90 0.84 17.94", "Si 5.71 0.85 17.95", "Ni 1.91 6.75 18.21", "Ni 5.71 6.76 18.22", "Si 3.81 2.70 18.46", "Si 7.62 2.68 18.48", "Si 1.92 4.56 18.98", "Si 5.70 4.56 18.98", "Ni 3.81 0.51 19.28", "Ni 7.62 0.50 19.28", "Si 7.62 6.39 19.46", "Si 3.81 6.40 19.46", "Si 7.62 -1.69 20.00", "Si 3.81 -1.68 20.00", "Ni 7.62 4.19 20.25", "Ni 3.81 4.20 20.27", "Si 5.71 0.15 20.52", "Si 1.91 0.16 20.53", "Si 3.81 2.00 21.03", "Si 7.62 2.00 21.04", "Ni 5.71 -2.03 21.29", "Ni 1.90 -2.03 21.29", "Si 1.90 3.83 21.54", "Si 5.71 3.83 21.54", "Si 7.61 5.68 22.05", "Si 3.81 5.68 22.06", "Ni 5.71 1.63 22.30", "Ni 1.90 1.64 22.32", "Si 3.81 -2.38 22.58", "Si 7.62 -2.37 22.58", "Si 5.71 -0.56 23.11", "Si 1.90 -0.56 23.11", "Ni 1.90 5.33 23.30", "Ni 5.71 5.32 23.30", "Si 3.82 1.27 23.60", "Si 7.60 1.27 23.60", "Si 1.90 3.16 24.10", "Si 5.71 3.14 24.11", "Ni 3.81 -0.92 24.36", "Ni 7.62 -0.92 24.36", "Si 3.81 4.98 24.63", "Si 7.62 4.99 24.64", "Si 3.81 -3.13 25.15", "Si 7.62 -3.12 25.15", "Ni 3.82 2.79 25.30", "Ni 7.61 2.80 25.31", "Si 1.90 -1.29 25.73", "Si 5.71 -1.26 25.76", "Si 3.82 0.63 26.15", "Si 7.61 0.64 26.15", "Ni 1.91 -3.52 26.42", "Ni 5.71 -3.50 26.42", "Si 1.90 2.41 26.56", "Si 5.71 2.63 26.85", "Si 3.77 4.20 27.29", "Si 7.65 4.21 27.29", "Ni 5.71 0.37 27.40", "Ni 1.91 0.29 27.40", "Si 3.81 -3.05 27.67", "Si 7.62 -3.05 27.67"]}, "notes_on_the_results": {"doubts": ["Few or none of the search's random starts led straight to this form, so a lower one may well exist."]}, "run_times": ["search for the boundary's low forms, on the learned potential NEP89 (in LAMMPS) and the learned potential PET-MAD, 4 runs: 817 to 1,131 s each on 16 vCPUs (AMD EPYC).", "r²SCAN relaxation of the bulk, in our DFT code (3 atoms): 19 s on 16 vCPUs (AMD EPYC).", "r²SCAN relaxation of one form of the boundary, with single points of it and of the perfect crystal, in our DFT code, 2 runs (156 to 186 atoms): 419 to 493 s each on 32 vCPUs (AMD EPYC).", "r²SCAN relaxation of one form of the boundary, with single points of it and of the perfect crystal, in our DFT code, 4 runs (87 to 93 atoms): 365 to 463 s each on 16 vCPUs (AMD EPYC).", "r²SCAN single points of the bicrystal and the perfect crystal, in our DFT code, 2 runs (156 to 186 atoms): 1,248 to 1,394 s each on 32 vCPUs (AMD EPYC).", "search for the weakest cut, on the learned potential PET-MAD (156 atoms): 361 s on 16 vCPUs (AMD EPYC).", "r²SCAN relaxation and single point of the cleaved cell, in our DFT code, 2 runs (156 atoms): 1,202 to 1,694 s each on 32 vCPUs (AMD EPYC).", "PBEsol relaxation of the bulk, in our DFT code (3 atoms): 17 s on 16 vCPUs (AMD EPYC).", "PBEsol single points of the bicrystal and the perfect crystal, in our DFT code (156 atoms): 492 s on 32 vCPUs (AMD EPYC).", "PBEsol single point of the cleaved cell, in our DFT code (156 atoms): 288 s on 32 vCPUs (AMD EPYC).", "RPBE relaxation of the bulk, in our DFT code (3 atoms): 24 s on 16 vCPUs (AMD EPYC).", "RPBE single points of the bicrystal and the perfect crystal, in our DFT code (156 atoms): 614 s on 32 vCPUs (AMD EPYC).", "RPBE single point of the cleaved cell, in our DFT code (156 atoms): 451 s on 32 vCPUs (AMD EPYC).", "r²SCAN single points of the bicrystal and the perfect crystal, in our DFT code (87 atoms): 2,599 s on 16 vCPUs (AMD EPYC)."]}